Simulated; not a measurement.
{"formula": "Sr4RhTi3O12", "space_group": "C2/m", "property": "dielectric response", "method": {"name": "PBEsol+U (U = 3.5 eV on Rh) perturbation theory, at 0 K", "program": "dft", "known_error": "In our tests of PBEsol on magnetic insulators, nearly all with a U, the electronic permittivity was typically 17% above the measured one (17 crystals, whose mean errors ran from 5 to 40%), and the static one typically 15% off, mostly too high, and at worst by about 43% (19, many measured at room temperature), but no tested crystal had a moment on a 4d or 5d metal."}, "notes": ["HSE06, or a U, can also open a gap in a crystal that is really a metal, and an insulator's response then doesn't apply to it.", "The remaining notes are on the crystal's structure and ground state.", "Without a U, r²SCAN can turn an insulating oxide or halide with moments into a metal.", "r²SCAN can give a metal moments that are too large, or that the real one lacks, and can choose the wrong order."], "caution": "Some of these results are doubtful; see the notes after them.", "structure": {"cell": {"a": 7.782, "b": 7.837, "c": 7.823, "beta": 90.02}, "sites": [["Sr", "8j", 0.2497, 0.2501, 0.2517], ["Rh", "2a", 0, 0, 0], ["Ti", "2b", 0, 0.5, 0], ["Ti", "2c", 0, 0, 0.5], ["Ti", "2d", 0, 0.5, 0.5], ["O", "4g", 0, 0.2528, 0], ["O", "4h", 0, 0.2508, 0.5], ["O", "4i", 0.0211, 0, 0.7463], ["O", "4i", 0.2502, 0, 0.4803], ["O", "4i", 0.2507, 0, 0.0209], ["O", "4i", 0.4804, 0, 0.7498]], "relaxed_in": "r²SCAN", "starting_structure": "a guess, made by putting other elements into another crystal's structure, and relaxing or resizing it with learned potentials"}, "values": {"static_permittivity": null, "electronic_permittivity": null, "ionic_permittivity": null, "refractive_index": null, "principal_refractive_indices": null, "birefringence": null, "reflectance_below_the_gap": null, "electronic_polarisability_Å3_per_formula_unit": null, "static_permittivity_tensor": null, "electronic_permittivity_tensor": null, "born_charges_e": null, "infrared_active_frequencies_cm-1": null, "permittivity_that_each_adds": null, "other_optical_frequencies_cm-1": null, "highest_polar_longitudinal_frequency_cm-1": null}, "ground_state": {"method": "r²SCAN", "program": "dft", "energy_above_hull_meV_per_atom": 3, "magnetic_order": "ferromagnetic"}, "notes_on_the_results": {"notes": ["No permittivity is given. In r²SCAN the gap is under 0.3 eV, so the crystal was relaxed again in PBEsol+U, with a U of 3.5 eV on Rh. These results are for that crystal, and the structure that is given is the one from which it began. The new cell is 1.4% smaller, with the space group P-1. Any axes, sites and symmetries in these results are that group's. In PBEsol+U the crystal has no gap, so it screens a steady field completely.", "The crystal has no gap in r²SCAN, and a separate run found one of 0.71 eV in HSE06.", "The remaining notes are on the crystal's structure and ground state.", "The crystal's relaxation began in space group P-1 with 20 atoms in the primitive cell, and ended within 0.03 Å of the higher symmetry of space group C2/m.", "The ground state's Fermi level lies about 0.6 eV below a gap of about 1.0 eV, with 1 hole between them for every 20 atoms.", "The ground state leaves out spin–orbit coupling, which is strong on Rh, and can change or remove the moments, and with them the order and any gap."]}, "run_times": {"this_property": ["r²SCAN+U single point (20 atoms, 36 k-points, spin-polarised): 4 s on 16 vCPUs (AMD EPYC).", "r²SCAN+U relaxation, 2 runs (20 atoms, spin-polarised): 29 s (150 k-points, 6 steps) and 95 s (378 k-points, 2 steps) on 16 vCPUs.", "PBEsol+U single point, 12 runs (20 atoms, spin-polarised): from 8 s (24 k-points, light settings) to 26 s (36 k-points) on 4 vCPUs, summing to 3.0 min.", "PBEsol+U search for the lowest filling of the orbitals, 2 runs (20 atoms, 12 k-points, spin-polarised, light settings): 17 s to 1.8 min each on 4 vCPUs.", "PBEsol+U relaxation, 2 runs (20 atoms, spin-polarised): 36 s (392 k-points, 2 steps) and 76 s (150 k-points, 16 steps) on 16 vCPUs (AMD EPYC).", "PBEsol+U single point with band energies, 4 runs (20 atoms, 392 k-points, spin-polarised): from 26 s (bands at 37 k-points) to 95 s (bands at 466 k-points) on 16 vCPUs, summing to 4.2 min.", "Together these used 2.5 vCPU-hours."]}}